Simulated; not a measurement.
{"material": "amorphous Si₈₆Sr₁₄ oxide", "family": "silicate, aluminate and oxynitride glasses", "design": {"Al": 0, "Mg": 0, "Sr": 14, "La": 0, "Y": 0, "Sc": 0, "Ta": 0, "Ti": 0, "nitrogen": 0}, "nominal_atomic_percent": {"Si": 30.07, "Sr": 4.89, "O": 65.03}, "method": "One small cell of this glass, which a learned potential quenched from the melt. r²SCAN in the DFT code relaxed the atoms without spin, in a cell whose volume the potential had set, and HSE06 was run on the result. A gap lies between a cell's highest filled and lowest empty levels at Γ, so tail and defect states count. The formation energy is from the elements' crystals and O₂ and N₂ molecules, with no correction. The quench is many orders of magnitude faster than any real melt's, and the glass has no hydrogen or pores, so a deposited film may be denser or lighter. This composition may crystallise or unmix when it is really melted.", "check_against_measurements": "None of these values has been checked against measurements.", "atoms_in_the_cell": {"O": 52, "Si": 24, "Sr": 4}, "shows_crystalline_order": false, "formation_energy_ev_per_atom": -2.966, "r2scan_gap_ev": 4.081, "hse06_gap_ev": 5.118, "relaxation": {"converged": true, "steps": 6, "energy_change_ev": -0.112, "largest_force_left_ev_per_angstrom": 0.046}, "structure_from_the_learned_potential": {"cubic_cell_side_angstrom": 10.666, "positions_angstrom": {"O": [[1.335, 6.279, 1.749], [7.998, 9.768, 4.468], [3.753, 9.214, 1.426], [5.12, 5.792, 9.233], [2.795, 9.838, 7.749], [4.844, 6.7, 3.403], [7.671, 8.881, 7.994], [7.664, 0.835, 2.529], [10.321, 1.947, 1.832], [9.859, 8.691, 9.429], [1.711, 4.04, 0.153], [10.616, 7.19, 4.287], [9.731, 2.488, 6.95], [5.361, 7.803, 7.885], [2.825, 4.314, 2.706], [0.9, 6.288, 6.643], [9.813, 0.566, 8.809], [2.092, 4.498, 8.144], [0.292, 10.347, 0.487], [7.298, 7.587, 3.149], [7.445, 3.435, 5.607], [5.298, 2.403, 6.644], [10.35, 4.605, 9.19], [6.265, 8.454, 5.642], [0.98, 2.342, 8.835], [8.587, 6.504, 8.852], [4.159, 0.838, 2.85], [5.623, 9.555, 3.327], [9.012, 5.392, 0.671], [3.495, 6.342, 7.113], [2.6, 2.344, 4.317], [1.287, 8.773, 5.801], [9.937, 10.225, 2.873], [8.33, 10.324, 0.148], [7.563, 1.103, 6.769], [2.864, 10.542, 5.06], [1.675, 0.344, 2.717], [6.187, 1.899, 8.983], [5.607, 10.389, 7.561], [7.77, 4.086, 9.343], [7.48, 2.176, 0.47], [5.817, 0.044, 0.861], [9.651, 7.899, 6.797], [9.012, 1.574, 4.575], [5.526, 3.821, 0.105], [0.853, 0.612, 6.715], [4.815, 3.82, 4.582], [6.085, 6.328, 1.039], [5.767, 5.126, 6.758], [7.035, 4.994, 3.15], [2.464, 4.664, 5.388], [3.616, 5.671, 0.626]], "Si": [[8.946, 5.184, 9.759], [0.054, 1.491, 7.814], [4.802, 10.208, 2.093], [1.116, 3.892, 9.304], [8.46, 2.201, 5.988], [6.126, 1.284, 7.483], [2.212, 5.405, 6.811], [3.218, 3.832, 4.212], [2.275, 5.061, 1.331], [5.838, 3.752, 5.848], [0.232, 7.527, 5.811], [2.807, 0.859, 3.765], [1.989, 10.113, 6.423], [0.276, 0.511, 1.928], [7.334, 0.631, 0.955], [6.227, 6.287, 2.738], [8.985, 7.952, 8.251], [8.708, 0.269, 3.645], [6.294, 8.927, 7.178], [6.758, 8.771, 4.132], [5.108, 5.409, 0.124], [4.977, 6.211, 7.699], [6.722, 3.055, 9.985], [9.777, 10.198, 10.034]], "Sr": [[9.757, 7.259, 2.106], [2.768, 7.73, 3.208], [8.626, 3.529, 2.33], [4.053, 9.338, 9.572]]}}, "structure_relaxed_by_dft": {"cubic_cell_side_angstrom": 10.666, "positions_angstrom": {"O": [[1.324, 6.285, 1.726], [8.024, 9.744, 4.441], [3.753, 9.231, 1.431], [5.134, 5.787, 9.23], [2.788, 9.909, 7.777], [4.838, 6.641, 3.433], [7.67, 8.889, 7.976], [7.694, 0.859, 2.54], [10.38, 1.967, 1.777], [9.834, 8.697, 9.428], [1.675, 4.048, 0.147], [0.022, 7.2, 4.31], [9.7, 2.5, 6.964], [5.377, 7.785, 7.858], [2.831, 4.36, 2.698], [0.92, 6.312, 6.677], [9.809, 0.568, 8.813], [2.101, 4.491, 8.145], [0.315, 10.34, 0.475], [7.29, 7.565, 3.155], [7.432, 3.407, 5.602], [5.282, 2.386, 6.632], [10.342, 4.614, 9.144], [6.268, 8.463, 5.625], [0.963, 2.342, 8.839], [8.571, 6.505, 8.835], [4.163, 0.846, 2.871], [5.622, 9.547, 3.326], [9.008, 5.379, 0.636], [3.497, 6.349, 7.126], [2.58, 2.378, 4.297], [1.306, 8.796, 5.857], [9.967, 10.242, 2.868], [8.354, 10.35, 0.181], [7.55, 1.082, 6.772], [2.851, 10.6, 5.084], [1.692, 0.349, 2.715], [6.174, 1.882, 8.972], [5.588, 10.378, 7.541], [7.765, 4.063, 9.31], [7.485, 2.18, 0.452], [5.833, 0.054, 0.902], [9.666, 7.919, 6.798], [9.026, 1.542, 4.605], [5.527, 3.813, 0.092], [0.826, 0.632, 6.718], [4.811, 3.833, 4.571], [6.072, 6.292, 1.064], [5.765, 5.101, 6.757], [7.086, 4.988, 3.139], [2.473, 4.694, 5.382], [3.606, 5.669, 0.606]], "Si": [[8.935, 5.173, 9.729], [0.033, 1.503, 7.818], [4.795, 10.217, 2.11], [1.105, 3.897, 9.293], [8.446, 2.182, 5.994], [6.106, 1.27, 7.473], [2.217, 5.407, 6.818], [3.213, 3.86, 4.195], [2.264, 5.07, 1.307], [5.823, 3.738, 5.835], [0.263, 7.546, 5.833], [2.805, 0.886, 3.766], [1.989, 10.155, 6.444], [0.296, 0.527, 1.913], [7.341, 0.652, 0.977], [6.224, 6.254, 2.76], [8.974, 7.95, 8.243], [8.73, 0.262, 3.642], [6.288, 8.927, 7.16], [6.77, 8.765, 4.114], [5.112, 5.397, 0.132], [4.989, 6.191, 7.691], [6.713, 3.046, 9.972], [9.781, 10.202, 10.044]], "Sr": [[9.72, 7.195, 2.165], [2.766, 7.69, 3.25], [8.68, 3.537, 2.307], [3.925, 9.226, 9.612]]}}, "run_times": ["a learned potential's quench at 7 K/ps in LAMMPS, 4 melts to a run, 4 runs (398 to 400 atoms): 2,591 to 3,903 s each on 4 vCPUs (AMD EPYC, Intel Xeon).", "a learned potential's quench of 6 small cells in LAMMPS (80 atoms): 190 s on 4 vCPUs (AMD EPYC).", "r²SCAN relaxation, 6 runs (80 atoms): 26 to 100 s each on 16 vCPUs (AMD EPYC, Intel Xeon).", "r²SCAN single point, 6 runs (80 atoms): 7 to 19 s each on 16 vCPUs (Intel Xeon).", "HSE06 single point, 6 runs (80 atoms): 23 to 45 s each on 16 vCPUs (Intel Xeon)."]}